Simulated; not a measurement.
{"formula": "Sc3Mo3Ru10B4", "space_group": "Amm2", "property": "Bader charges", "method": {"name": "r²SCAN, with Bader's analysis of the density", "program": "our DFT code", "known_error": "In our tests on over 100 crystals, our DFT code's and VASP's mean charges of an element differed by 0.01 e in the median, and by about 0.3 e at most, in perchlorates, where our DFT code's match a calculation with all the electrons."}, "notes": ["Sites are numbered by element in the order of the structure's list, and are given only where an element's atoms differ by 0.05 e or more.", "A Bader charge is not an oxidation state: in a salt it's usually smaller, and in an alloy it also counts how the atoms share the space.", "Our own script averages the atoms' charges, and gives any maximum of the density on a bond between two like atoms of a non-metal or metalloid to those atoms.", "Electrons between the atoms, as in an electride, count as an atom's unless the density has a maximum there."], "structure": {"cell": {"a": 3.007, "b": 13.211, "c": 13.275}, "sites": [["Sc", "2a", 0, 0, 0], ["Sc", "4d", 0, 0.1744, 0.3236], ["Mo", "2a", 0, 0, 0.6486], ["Mo", "4d", 0, 0.2464, 0.0736], ["Ru", "2b", 0.5, 0, 0.327], ["Ru", "2b", 0.5, 0, 0.8183], ["Ru", "4e", 0.5, 0.1037, 0.5089], ["Ru", "4e", 0.5, 0.1075, 0.1482], ["Ru", "4e", 0.5, 0.1721, 0.7138], ["Ru", "4e", 0.5, 0.1781, 0.9299], ["B", "2a", 0, 0, 0.2054], ["B", "2a", 0, 0, 0.446], ["B", "4d", 0, 0.1223, 0.8243]], "relaxed_in": "r²SCAN", "starting_structure": "a guess, made by putting other elements into another crystal's structure, and relaxing or resizing it with learned potentials"}, "values": {"mean_charges_e": {"Sc": 1.6, "Mo": 0.77, "Ru": -0.59, "B": -0.31}, "charges_of_unlike_sites_e": {"Mo1": 0.95, "Mo2": 0.68, "Ru1": -0.52, "Ru2": -0.39, "Ru3": -0.53, "Ru4": -0.7, "Ru5": -0.55, "Ru6": -0.7}, "mean_basin_volumes_Å3": {"Sc": 9.8, "Mo": 13.4, "Ru": 16.3, "B": 7.7}}, "ground_state": {"method": "r²SCAN", "program": "our DFT code", "energy_above_hull_meV_per_atom": 0, "magnetic_order": "none"}, "run_times": {"this_property": ["Our DFT code, r²SCAN single point with Bader charges (20 atoms, 320 k-points): 36 s on 16 vCPUs (AMD EPYC)."]}}